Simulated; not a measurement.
{"material": "amorphous Sr₅₂Si₃₆Y₁₂ oxide", "family": "silicate, aluminate and oxynitride glasses", "design": {"Al": 0, "Mg": 0, "Sr": 52, "La": 0, "Y": 12, "Sc": 0, "Ta": 0, "Ti": 0, "nitrogen": 0}, "nominal_atomic_percent": {"Sr": 21.49, "Si": 14.88, "Y": 4.96, "O": 58.68}, "method": "One small cell of this glass, which a learned potential quenched from the melt. r²SCAN in the DFT code relaxed the atoms without spin, in a cell whose volume the potential had set, and HSE06 was run on the result. A gap lies between a cell's highest filled and lowest empty levels at Γ, so tail and defect states count. The formation energy is from the elements' crystals and O₂ and N₂ molecules, with no correction. The quench is many orders of magnitude faster than any real melt's, and the glass has no hydrogen or pores, so a deposited film may be denser or lighter. This composition may crystallise or unmix when it is really melted.", "check_against_measurements": "None of these values has been checked against measurements.", "atoms_in_the_cell": {"O": 47, "Si": 12, "Sr": 17, "Y": 4}, "shows_crystalline_order": false, "formation_energy_ev_per_atom": -3.249, "r2scan_gap_ev": 3.999, "hse06_gap_ev": 5.028, "relaxation": {"converged": true, "steps": 7, "energy_change_ev": -0.1, "largest_force_left_ev_per_angstrom": 0.031}, "structure_from_the_learned_potential": {"cubic_cell_side_angstrom": 10.739, "positions_angstrom": {"O": [[3.64, 1.75, 7.833], [4.371, 9.495, 8.099], [8.679, 1.886, 6.675], [3.66, 1.456, 0.184], [9.554, 5.322, 9.163], [8.333, 2.11, 9.939], [4.973, 2.563, 2.355], [6.405, 9.566, 10.079], [0.418, 7.542, 4.781], [9.799, 10.701, 0.015], [3.117, 3.887, 1.219], [0.839, 4.475, 4.382], [6.952, 0.467, 1.437], [5.187, 9.288, 1.721], [4.602, 2.162, 5.372], [0.054, 8.29, 10.641], [4.579, 7.161, 6.824], [7.26, 6.424, 8.651], [1.006, 5.484, 7.021], [1.552, 10.469, 9.856], [9.296, 7.189, 7.073], [10.269, 9.614, 8.366], [7.281, 5.432, 1.741], [3.521, 5.805, 3.088], [5.609, 3.505, 7.462], [1.761, 6.001, 1.046], [8.889, 10.102, 5.551], [5.444, 3.326, 10.573], [1.483, 1.764, 3.304], [6.651, 0.178, 6.841], [2.251, 8.493, 6.857], [3.122, 3.988, 6.439], [8.734, 4.021, 3.564], [7.698, 8.668, 1.632], [9.75, 6.048, 2.147], [3.248, 7.358, 9.121], [2.35, 4.168, 8.952], [7.493, 1.244, 4.45], [3.116, 10.384, 3.812], [0.583, 10.053, 2.803], [9.496, 1.986, 1.647], [4.477, 6.239, 0.699], [8.62, 4.692, 6.883], [0.79, 2.813, 7.367], [7.929, 6.382, 4.2], [0.091, 2.455, 10.179], [1.03, 0.138, 5.315]], "Si": [[9.603, 1.572, 0.105], [0.086, 9.729, 9.861], [7.911, 0.613, 5.919], [1.772, 4.132, 7.429], [8.411, 5.508, 2.913], [3.253, 5.564, 1.469], [8.645, 5.971, 7.938], [3.595, 8.1, 7.727], [4.33, 2.778, 0.871], [6.601, 9.688, 0.955], [4.306, 2.839, 6.82], [1.583, 0.177, 3.724]], "Sr": [[6.725, 8.643, 7.655], [10.555, 2.315, 5.04], [6.065, 1.286, 9.075], [2.592, 6.493, 5.337], [5.755, 7.087, 2.648], [5.338, 0.471, 3.383], [3.133, 3.404, 3.85], [8.96, 10.528, 2.799], [7.271, 2.968, 1.521], [8.521, 6.996, 0.128], [3.698, 9.37, 10.531], [7.038, 3.529, 5.409], [4.975, 5.373, 9.131], [0.359, 3.891, 1.969], [3.359, 10.675, 6.24], [1.095, 6.408, 9.434], [0.709, 7.735, 2.341]], "Y": [[10.047, 5.798, 5.264], [9.498, 3.148, 8.346], [10.701, 9.068, 6.315], [2.096, 1.86, 9.452]]}}, "structure_relaxed_by_dft": {"cubic_cell_side_angstrom": 10.739, "positions_angstrom": {"O": [[3.677, 1.762, 7.851], [4.342, 9.491, 8.126], [8.644, 1.878, 6.669], [3.645, 1.465, 0.231], [9.572, 5.298, 9.175], [8.337, 2.095, 9.938], [4.97, 2.595, 2.36], [6.384, 9.564, 10.091], [0.415, 7.543, 4.771], [9.812, 10.704, 0.022], [3.121, 3.918, 1.215], [0.849, 4.475, 4.372], [6.935, 0.473, 1.422], [5.191, 9.285, 1.737], [4.612, 2.171, 5.375], [0.054, 8.295, 10.625], [4.577, 7.222, 6.764], [7.29, 6.435, 8.659], [1.033, 5.493, 7.018], [1.562, 10.454, 9.823], [9.351, 7.17, 7.101], [10.248, 9.649, 8.361], [7.292, 5.402, 1.738], [3.543, 5.82, 3.095], [5.604, 3.547, 7.444], [1.779, 6.046, 1.058], [8.881, 10.107, 5.534], [5.433, 3.309, 10.571], [1.484, 1.777, 3.322], [6.62, 0.163, 6.806], [2.223, 8.485, 6.877], [3.113, 3.975, 6.431], [8.761, 3.987, 3.571], [7.701, 8.677, 1.616], [9.75, 6.041, 2.244], [3.277, 7.31, 9.088], [2.358, 4.152, 8.941], [7.475, 1.237, 4.433], [3.11, 10.382, 3.83], [0.586, 10.065, 2.804], [9.516, 2.008, 1.632], [4.488, 6.267, 0.696], [8.639, 4.69, 6.887], [0.784, 2.827, 7.335], [7.865, 6.308, 4.209], [0.102, 2.419, 10.135], [1.02, 0.144, 5.314]], "Si": [[9.619, 1.568, 0.095], [0.083, 9.736, 9.853], [7.886, 0.601, 5.899], [1.774, 4.132, 7.427], [8.389, 5.458, 2.934], [3.269, 5.597, 1.479], [8.673, 5.966, 7.949], [3.587, 8.103, 7.715], [4.324, 2.795, 0.883], [6.591, 9.693, 0.96], [4.314, 2.846, 6.816], [1.583, 0.185, 3.725]], "Sr": [[6.709, 8.646, 7.683], [10.542, 2.322, 5.022], [6.055, 1.243, 9.091], [2.576, 6.511, 5.319], [5.777, 7.09, 2.659], [5.301, 0.486, 3.365], [3.119, 3.414, 3.872], [8.964, 10.54, 2.792], [7.271, 2.936, 1.506], [8.539, 6.992, 0.149], [3.694, 9.287, 10.554], [7.04, 3.547, 5.405], [4.966, 5.365, 9.136], [0.375, 3.906, 1.992], [3.328, 10.681, 6.26], [1.108, 6.409, 9.412], [0.686, 7.771, 2.339]], "Y": [[10.059, 5.809, 5.249], [9.5, 3.123, 8.327], [10.703, 9.082, 6.316], [2.12, 1.839, 9.463]]}}, "run_times": ["a learned potential's quench at 7 K/ps in LAMMPS, 4 melts to a run, 4 runs (399 to 402 atoms): 3,106 to 3,152 s each on 4 vCPUs (AMD EPYC).", "a learned potential's quench of 6 small cells in LAMMPS (80 atoms): 171 s on 4 vCPUs (AMD EPYC).", "r²SCAN relaxation, 6 runs (80 to 82 atoms): 47 to 79 s each on 16 vCPUs (AMD EPYC, Intel Xeon).", "r²SCAN single point, 6 runs (80 to 82 atoms): 11 to 24 s each on 16 vCPUs (Intel Xeon).", "HSE06 single point, 6 runs (80 to 82 atoms): 19 to 65 s each on 16 vCPUs (AMD EPYC, Intel Xeon)."]}